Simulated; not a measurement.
{"formula": "Fr2NaTlF6", "space_group": "Fm-3m", "property": "effective masses", "method": {"name": "r²SCAN without spin–orbit coupling or phonons, as the bare bands' conductivity masses, averaged over each edge's carriers at 300 K", "program": "The DFT code and BoltzTraP2 26.3.1"}, "notes": ["The distance to the next band is the least at one k-point, among the states within 0.1 eV of the edge.", "Spin–orbit coupling on its heavy atoms can change the masses markedly.", "The remaining notes are on the crystal's structure and ground state.", "Nearly all the compounds of Fr from which the hull is built are copies of like elements' compounds, so a missing competing phase is likelier than usual.", "The gap of a halide in r²SCAN is typically 25 to 35% too narrow, by our tests.", "With spin–orbit coupling a gap in r²SCAN is usually too narrow, so it needn't be nearer the real one than the gap without."], "caution": "Some of these results are doubtful; see the notes after them.", "values": {"electron_mass_mₑ": 0.72, "electron_density_of_states_mass_mₑ": 0.69, "effective_density_of_conduction_states_at_300_K_per_cm3": 1.4e+19, "conduction_bottom_at": "Γ", "distance_to_the_next_conduction_band_eV": 4.57, "hole_mass_mₑ": 15, "hole_density_of_states_mass_mₑ": 30, "effective_density_of_valence_states_at_300_K_per_cm3": 4.1e+21, "valence_top_at": "Γ", "distance_to_the_next_valence_band_eV": 0.0}, "structure": {"cell": {"a": 9.101}, "sites": [["Fr", "8c", 0.25, 0.25, 0.25], ["Na", "4a", 0, 0, 0], ["Tl", "4b", 0.5, 0.5, 0.5], ["F", "24e", 0.2597, 0, 0]], "relaxed_in": "r²SCAN", "starting_structure": "a guess, made by putting other elements into another crystal's structure, with its cell estimated from like compounds, by learned potentials and a fit to DFT's volumes"}, "ground_state": {"method": "r²SCAN", "program": "dft", "energy_above_hull_meV_per_atom": 0, "magnetic_order": "none"}, "notes_on_the_results": {"notes": ["Two bands meet at the valence top, to within 5 meV."], "on_the_method": {"known_error": "We have no test on bands as narrow as its holes', whose masses depend strongly on the functional, and whose real carriers often hop as small polarons."}}, "run_times": {"this_property": ["r²SCAN single point with band energies, 4 runs (10 atoms, 4×4×4 k-mesh): from 3 s (bands at 1 k-point) to 11 s (bands at 92 k-points) on 4 vCPUs (AMD EPYC), summing to 27 s.", "r²SCAN single point with band energies, 2 runs (10 atoms, 4×4×4 k-mesh, bands at 320 k-points): 17 to 23 s each on 16 vCPUs (Intel Xeon).", "BoltzTraP2, band interpolation and Boltzmann transport (10 atoms, 12 bands, 144 irreducible k-points): 8 s on 4 vCPUs (Intel Xeon).", "Together these used 13 vCPU-minutes."]}}